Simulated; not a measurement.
{"material": "P6₃/mmc MoTe₂(0001) on P-3m1 CaZn₂P₂(0001)", "family": "junctions of semiconductors and insulators", "design": {"substrate": "CaZn2P2", "film": "MoTe2", "fit": 1}, "method": "One abrupt interface between two stoichiometric slabs in vacuum, at 0 K, with the film strained to the substrate. Indices are on the axes of each space group's standard setting. Each crystal was relaxed beforehand in r²SCAN+rVV10 in VASP. The learned potential PET-MAD ranked its faces and endings, and with D3 chose the arrangement, and but for magnetic metals and some other magnets set the film's thinning and inner displacements and each slab's far face, which DFT holds as they are. r²SCAN+rVV10 in our DFT code (PAW, 480 eV, dipole correction) relaxed up to 6 Å on each side of the interface, and the same atoms of each slab alone, for up to three pairs of endings. The values are those of the pair with the highest work of separation less the cost of its two cuts, which is the potential's less what the bare slabs gain in DFT. Band edges are those of the unstrained bulk crystals in HSE06, plus any spin–orbit shift from r²SCAN in VASP, lined up by the atoms' potentials in each slab's middle, and followed to the interface along any field there.", "check_against_measurements": {"summary": "The valence offsets were compared with published measurements on 103 pairs, whatever face was measured, and the conduction offsets on 40, many of them derived from measured gaps. They were 0.91 and 0.93 eV off (root mean square). Half of the valence offsets were within 0.38 eV, but 19 missed by over 1 eV, and the worst by 3.9 eV. Sorted afterwards, those with a face that is said to be made neutral by a partly filled plane, or with a warning of a field, did no better than predicting no change, and those with a gap of over 6 eV were about 1.2 eV off. The work and the dipole are unchecked. About a fifth of the library was added after this comparison: most of its magnets, ordered alloys and semimetals, every crystal of over 24 atoms, and those with Pr, Nd or a noble gas.", "properties": {"valence offset": {"bar": "missed, with a mean error in a change of 0.92 eV, against a bar of 0.35 and 1.76 for predicting no change", "least_change_taken_as_resolved": "0.95 eV"}, "conduction offset": {"bar": "missed, with a mean error in a change of 0.70 eV, against a bar of 0.35 and 1.42 for predicting no change", "least_change_taken_as_resolved": "0.95 eV"}}}, "warnings": ["Nothing tests how far the two crystals would react in time, or whether this interface could be grown. Other faces, endings or oxygen contents can give very different values."], "substrate": {"formula": "CaZn2P2", "space_group": "P-3m1", "lattice_lengths_A": [4.004, 4.004, 6.79], "face": "(0001)", "cells_in_the_ending": 1, "outer_planes_before_relaxing": "Zn, P at 0.7 Å, Ca at 2.5 Å", "on_the_relaxed_bare_face": "each element's outermost atom lies at a depth of 0.0 Å for Zn, 0.4 Å for P and 2.3 Å for Ca", "hse06_gap_eV": 1.5, "r2scan_rvv10_gap_without_spin_orbit_coupling_eV": 1.08, "spin_orbit_coupling_included": true, "bare_ionisation_energy_eV": 4.83, "bare_electron_affinity_eV": 3.33}, "film": {"formula": "MoTe2", "space_group": "P6_3/mmc", "lattice_lengths_A": [3.546, 3.546, 14.239], "face": "(0001)", "cells_in_the_ending": 1, "outer_planes_before_relaxing": "Te, Mo at 1.8 Å", "on_the_relaxed_bare_face": "each element's outermost atom lies at a depth of 0.0 Å for Te and 1.8 Å for Mo", "note": "The lattice lengths are the unstrained crystal's, and the bare levels the strained film's.", "hse06_gap_eV": 1.21, "r2scan_rvv10_gap_without_spin_orbit_coupling_eV": 0.9, "spin_orbit_coupling_included": true, "bare_ionisation_energy_eV": 5.05, "bare_electron_affinity_eV": 3.84}, "fit": "4 cells of MoTe₂(0001) on 3 of CaZn₂P₂(0001), with [2-1-10] along [1-100], in 41.6 Å² and 108 atoms; the film is strained by −2.2% and −2.2% in the plane and +1.8% along its normal", "values": {"valence_offset_eV": -0.57, "conduction_offset_eV": -0.86, "work_of_separation_J_per_m2": 0.38, "shortest_distance_across_A": 3.23, "interface_dipole_eV": -0.35, "alignment": "staggered (type II), with the lower conduction edge in MoTe₂ and the higher valence edge in CaZn₂P₂"}, "standard_errors": {}, "definitions": {"valence_offset_eV": "The film's valence edge less the substrate's.", "conduction_offset_eV": "The film's conduction edge less the substrate's.", "work_of_separation_J_per_m2": "The energy to part the interface into two relaxed slabs, with the film still strained.", "shortest_distance_across_A": "The shortest distance between an atom of the substrate and one of the film.", "interface_dipole_eV": "How far joining raises the film's levels against the substrate's, from where a common vacuum level puts them."}, "search": ["the learned potential PET-MAD, with D3's dispersion, relaxed 32 placings, and has a work of separation of 0.55 J/m² for this one", "CaZn₂P₂ ends, before relaxing and in one cell of its face, in Zn, P at 0.7 Å, Ca at 2.5 Å", "MoTe₂ ends, before relaxing and in one cell of its face, in Te, Mo at 1.8 Å"], "other_endings": [], "bonding": "shortest distance across 3.23 Å (Te–Zn, the film's atom first); contacts within 1.17 times their covalent radii and 0.7 Å of both atoms' shortest: none", "structure": {"cell_A": [[0.0, 6.935, 0.0], [-6.006, -3.467, 0.0], [0.0, 0.0, 67.2]], "symbols": "Zn P Ca P Zn Zn P Ca P Zn Zn P Ca P Zn Zn P Ca P Zn Zn P Ca P Zn Zn P Ca P Zn Zn P Ca P Zn Zn P Ca P Zn Zn P Ca P Zn Zn P Ca P Zn Zn P Ca P Zn Zn P Ca P Zn Te Mo Te Te Mo Te Te Mo Te Te Mo Te Te Mo Te Te Mo Te Te Mo Te Te Mo Te Te Mo Te Te Mo Te Te Mo Te Te Mo Te Te Mo Te Te Mo Te Te Mo Te Te Mo Te", "substrate_atoms": 60, "positions_from_the_learned_potential_A": [[-2.0, 1.16, 7.0], [-4.01, 2.31, 7.36], [-4.0, -0.0, 9.27], [-2.0, 1.16, 11.04], [-4.0, 2.31, 11.74], [-2.0, 1.16, 13.55], [-4.0, 2.31, 14.25], [-4.0, -0.0, 16.04], [-2.0, 1.16, 17.82], [-4.0, 2.31, 18.53], [-2.0, 1.16, 20.34], [-4.0, 2.31, 21.04], [-4.0, -0.0, 22.83], [-2.0, 1.16, 24.61], [-4.0, 2.31, 25.32], [-2.0, 1.16, 27.13], [-4.01, 2.31, 27.82], [-4.01, -0.0, 29.61], [-2.0, 1.16, 31.43], [-4.0, 2.32, 31.9], [-4.01, -2.31, 7.0], [-0.0, 2.31, 7.36], [-0.0, -0.0, 9.27], [-4.0, 4.62, 11.04], [0.0, 2.31, 11.74], [-4.0, -2.31, 13.55], [0.0, 2.31, 14.25], [0.0, 0.0, 16.04], [-4.0, -2.31, 17.82], [0.0, 2.31, 18.53], [-4.0, -2.31, 20.34], [0.0, 2.31, 21.04], [0.0, 0.0, 22.83], [-4.0, -2.31, 24.61], [0.0, 2.31, 25.32], [-4.0, -2.31, 27.13], [-0.0, 2.31, 27.82], [-0.0, 0.0, 29.61], [-4.0, 4.63, 31.44], [-6.0, -1.17, 31.96], [-0.0, 4.62, 7.0], [-2.0, -1.16, 7.36], [-2.0, 3.47, 9.27], [-0.0, 4.62, 11.04], [-2.0, 5.78, 11.74], [0.0, 4.62, 13.55], [-2.0, 5.78, 14.25], [-2.0, 3.47, 16.04], [0.0, 4.62, 17.82], [-2.0, 5.78, 18.53], [0.0, 4.62, 20.34], [-2.0, 5.78, 21.04], [-2.0, 3.47, 22.83], [0.0, 4.62, 24.61], [-2.0, 5.78, 25.32], [0.0, 4.62, 27.13], [-2.0, -1.16, 27.82], [-1.99, 3.47, 29.6], [-0.0, 4.62, 31.44], [-2.01, -1.14, 31.91], [-1.74, 4.96, 60.2], [-2.74, -0.24, 58.38], [-1.74, 4.96, 56.56], [-2.74, -0.25, 53.05], [-1.74, 4.96, 51.23], [-2.74, -0.25, 49.4], [-1.74, 4.96, 45.8], [-2.74, -0.24, 43.98], [-1.74, 4.96, 42.15], [-2.75, -0.28, 38.62], [-1.76, 4.92, 36.81], [-2.74, -0.29, 34.97], [-1.74, 1.49, 60.2], [-2.74, 3.23, 58.38], [-1.74, 1.49, 56.56], [-2.74, 3.22, 53.05], [-1.74, 1.49, 51.23], [-2.74, 3.22, 49.4], [-1.74, 1.49, 45.8], [-2.74, 3.22, 43.98], [-1.74, 1.49, 42.15], [-2.75, 3.19, 38.62], [-1.75, 1.45, 36.79], [-2.75, 3.18, 34.97], [-4.74, 3.23, 60.2], [-5.74, -1.97, 58.38], [-4.74, 3.23, 56.56], [-5.74, -1.98, 53.05], [-4.74, 3.22, 51.23], [-5.74, -1.98, 49.4], [-4.74, 3.22, 45.8], [-5.74, -1.98, 43.98], [-4.74, 3.22, 42.15], [-5.76, -2.0, 38.63], [-4.75, 3.22, 36.81], [-5.77, -1.99, 34.97], [-4.74, -0.24, 60.2], [-5.74, 1.49, 58.38], [-4.74, -0.24, 56.56], [-5.74, 1.49, 53.05], [-4.74, -0.24, 51.23], [-5.74, 1.49, 49.4], [-4.74, -0.25, 45.8], [-5.74, 1.49, 43.98], [-4.74, -0.24, 42.15], [-5.75, 1.46, 38.61], [-4.75, -0.29, 36.8], [-5.74, 1.47, 35.02]], "relaxed_positions_A": [[-2.0, 1.16, 7.0], [-4.01, 2.31, 7.36], [-4.0, -0.0, 9.27], [-2.0, 1.16, 11.04], [-4.0, 2.31, 11.74], [-2.0, 1.16, 13.55], [-4.0, 2.31, 14.25], [-4.0, 0.0, 16.04], [-2.0, 1.16, 17.82], [-4.0, 2.31, 18.53], [-2.0, 1.16, 20.34], [-4.0, 2.31, 21.04], [-4.0, 0.0, 22.83], [-2.0, 1.16, 24.61], [-4.0, 2.31, 25.32], [-2.0, 1.16, 27.13], [-4.01, 2.31, 27.83], [-4.01, -0.01, 29.6], [-2.0, 1.16, 31.46], [-4.01, 2.31, 31.87], [-4.01, -2.31, 7.0], [-0.0, 2.31, 7.36], [-0.0, -0.0, 9.27], [-4.0, 4.62, 11.04], [0.0, 2.31, 11.74], [-4.0, -2.31, 13.55], [0.0, 2.31, 14.25], [0.0, 0.0, 16.04], [-4.0, -2.31, 17.82], [0.0, 2.31, 18.53], [-4.0, -2.31, 20.34], [0.0, 2.31, 21.04], [0.0, 0.0, 22.83], [-4.0, -2.31, 24.61], [0.0, 2.31, 25.32], [-4.0, -2.31, 27.13], [0.0, 2.31, 27.82], [-0.0, 0.0, 29.6], [-4.0, 4.62, 31.46], [-6.01, -1.17, 31.94], [-0.0, 4.62, 7.0], [-2.0, -1.16, 7.36], [-2.0, 3.47, 9.27], [-0.0, 4.62, 11.04], [-2.0, 5.78, 11.74], [0.0, 4.62, 13.55], [-2.0, 5.78, 14.25], [-2.0, 3.47, 16.04], [0.0, 4.62, 17.82], [-2.0, 5.78, 18.53], [0.0, 4.62, 20.34], [-2.0, 5.78, 21.04], [-2.0, 3.47, 22.83], [0.0, 4.62, 24.61], [-2.0, 5.78, 25.32], [0.0, 4.62, 27.13], [-2.0, -1.16, 27.82], [-2.0, 3.46, 29.59], [-0.01, 4.61, 31.47], [-2.01, -1.15, 31.89], [-1.74, 4.94, 60.26], [-2.74, -0.26, 58.45], [-1.74, 4.94, 56.62], [-2.74, -0.27, 53.12], [-1.74, 4.94, 51.29], [-2.74, -0.27, 49.47], [-1.74, 4.94, 45.87], [-2.74, -0.27, 44.05], [-1.74, 4.94, 42.22], [-2.74, -0.27, 38.71], [-1.74, 4.93, 36.89], [-2.74, -0.28, 35.05], [-1.74, 1.47, 60.26], [-2.74, 3.21, 58.45], [-1.74, 1.47, 56.62], [-2.74, 3.2, 53.12], [-1.74, 1.47, 51.29], [-2.74, 3.2, 49.47], [-1.74, 1.47, 45.87], [-2.74, 3.2, 44.05], [-1.74, 1.47, 42.22], [-2.74, 3.2, 38.71], [-1.75, 1.47, 36.88], [-2.74, 3.2, 35.05], [-4.74, 3.21, 60.26], [-5.74, -1.99, 58.45], [-4.74, 3.21, 56.62], [-5.75, -2.0, 53.12], [-4.75, 3.2, 51.29], [-5.75, -2.0, 49.47], [-4.74, 3.2, 45.87], [-5.74, -2.0, 44.05], [-4.74, 3.2, 42.22], [-5.75, -1.99, 38.7], [-4.74, 3.23, 36.88], [-5.76, -1.98, 35.05], [-4.74, -0.26, 60.26], [-5.74, 1.47, 58.45], [-4.74, -0.26, 56.62], [-5.75, 1.47, 53.12], [-4.75, -0.27, 51.29], [-5.75, 1.47, 49.47], [-4.74, -0.27, 45.87], [-5.74, 1.47, 44.05], [-4.74, -0.26, 42.22], [-5.74, 1.48, 38.7], [-4.74, -0.26, 36.88], [-5.73, 1.49, 35.09]], "largest_force_eV_per_A": 0.019}, "run_times": ["structure search with the learned potential PET-MAD and D3 (108 atoms): 118 s on 16 vCPUs (AMD EPYC).", "r²SCAN+rVV10 potentials and edges of a bulk crystal in our DFT code, 2 runs (5 to 6 atoms): 4 to 6 s each on 16 vCPUs (AMD EPYC).", "HSE06 band edges of a bulk crystal in our DFT code, 2 runs (5 to 6 atoms): 8 to 31 s each on 16 vCPUs (AMD EPYC, Intel Xeon).", "r²SCAN+rVV10 relaxation of a slab in our DFT code, 3 runs (48 to 108 atoms): 64 to 459 s each on 16 vCPUs (AMD EPYC, Intel Xeon).", "r²SCAN+rVV10 single point of a slab in our DFT code, 3 runs (48 to 108 atoms): 52 to 203 s each on 16 vCPUs (AMD EPYC, Intel Xeon)."]}